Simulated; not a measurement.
{"series": "On Cu(111) with an adatom, one Cu atom takes one hfac after another", "what_changes": "their number", "about": "These values are gathered from the members' own records, and the series may have further members that aren't given here. A pair of members is compared in the methods that have both. The methods disagree on it if two put it in opposite orders, each by more than any stated margin, and it's otherwise too close to tell if one is within that margin. Signs are counted likewise. A percentage is null where the mean size is within the margin. Agreement between methods doesn't show that they're right.", "quantities": [{"quantity": "the energy to take up the last ligand from its acid, in eV", "methods_and_checks": ["A model of a step in thermal atomic layer etching. Materials and reagents are varied systematically, so this pair needn't be a known or workable etch. Each value is the energy of its equation's right side less the left, so a large positive one is a very unfavourable step. What isn't in square brackets is a gas. Each gas is the one written molecule, though some would condense or form dimers, as those of Al and Ga do strongly. Plane-wave PAW DFT, with no zero-point terms. Learned potentials proposed the structures, r²SCAN+rVV10 converged them, and any other method is a single point on those. RPBE has no dispersion term, so can put a state that dispersion binds, as it does a large adsorbed molecule, far too high. This sort of step hasn't been checked against measurements on surfaces."], "members": [{"member": "1", "note": "[surface] + Hhfac → [Cu with 1 hfac] + 0.5 H₂. hfac is hexafluoroacetylacetonate.", "r²SCAN+rVV10": -1.37, "rev-vdW-DF2": -0.94, "RPBE": -0.12}, {"member": "2", "note": "[Cu with 1 hfac] + Hhfac → [Cu with 2 hfac] + 0.5 H₂. hfac is hexafluoroacetylacetonate. Its own record lists a doubt.", "r²SCAN+rVV10": -0.94, "rev-vdW-DF2": -0.44, "RPBE": 1.26}], "agreement": {"margin": 0.03, "all methods but RPBE": {"on_each_member's_sign": {"agree": 2, "disagree": 0}, "on_each_pair's_order": {"agree": 1, "disagree": 0}}, "all methods": {"on_each_member's_sign": {"agree": 1, "disagree": 1}, "on_each_pair's_order": {"agree": 1, "disagree": 0}}, "rev-vdW-DF2 against r²SCAN+rVV10": {"on_each_member's_sign": {"agree": 2, "disagree": 0}, "on_each_pair's_order": {"agree": 1, "disagree": 0}, "mean_difference": 0.465, "mean_absolute_difference_as_percent_of_the_mean_size": 40.3, "mean_absolute_difference_in_changes_between_members_as_percent_of_their_mean_size": 16.3}, "RPBE against r²SCAN+rVV10": {"on_each_member's_sign": {"agree": 1, "disagree": 1}, "on_each_pair's_order": {"agree": 1, "disagree": 0}, "mean_difference": 1.73, "mean_absolute_difference_as_percent_of_the_mean_size": 149.4, "mean_absolute_difference_in_changes_between_members_as_percent_of_their_mean_size": 220.9}}}, {"quantity": "the energy for the atom to leave with its ligands, in eV", "methods_and_checks": ["A model of a step in thermal atomic layer etching. Materials and reagents are varied systematically, so this pair needn't be a known or workable etch. Each value is the energy of its equation's right side less the left, so a large positive one is a very unfavourable step. What isn't in square brackets is a gas. Each gas is the one written molecule, though some would condense or form dimers, as those of Al and Ga do strongly. Plane-wave PAW DFT, with no zero-point terms. Learned potentials proposed the structures, r²SCAN+rVV10 converged them, and any other method is a single point on those. RPBE has no dispersion term, so can put a state that dispersion binds, as it does a large adsorbed molecule, far too high. This sort of step hasn't been checked against measurements on surfaces."], "members": [{"member": "1", "note": "[Cu with 1 hfac] → [flat surface] + Cu(hfac).", "r²SCAN+rVV10": 2.72, "rev-vdW-DF2": 2.15, "RPBE": 1.14}, {"member": "2", "note": "[Cu with 2 hfac] → [flat surface] + Cu(hfac)₂. Its own record lists a doubt.", "r²SCAN+rVV10": 2.14, "rev-vdW-DF2": 1.61, "RPBE": -0.87}], "agreement": {"margin": 0.03, "all methods but RPBE": {"on_each_member's_sign": {"agree": 2, "disagree": 0}, "on_each_pair's_order": {"agree": 1, "disagree": 0}}, "all methods": {"on_each_member's_sign": {"agree": 1, "disagree": 1}, "on_each_pair's_order": {"agree": 1, "disagree": 0}}, "rev-vdW-DF2 against r²SCAN+rVV10": {"on_each_member's_sign": {"agree": 2, "disagree": 0}, "on_each_pair's_order": {"agree": 1, "disagree": 0}, "mean_difference": -0.55, "mean_absolute_difference_as_percent_of_the_mean_size": 22.6, "mean_absolute_difference_in_changes_between_members_as_percent_of_their_mean_size": 6.9}, "RPBE against r²SCAN+rVV10": {"on_each_member's_sign": {"agree": 1, "disagree": 1}, "on_each_pair's_order": {"agree": 1, "disagree": 0}, "mean_difference": -2.3, "mean_absolute_difference_as_percent_of_the_mean_size": 94.4, "mean_absolute_difference_in_changes_between_members_as_percent_of_their_mean_size": 246.6}}}, {"quantity": "the energy of the whole removal from this site, in eV", "methods_and_checks": ["A model of a step in thermal atomic layer etching. Materials and reagents are varied systematically, so this pair needn't be a known or workable etch. Each value is the energy of its equation's right side less the left, so a large positive one is a very unfavourable step. What isn't in square brackets is a gas. Each gas is the one written molecule, though some would condense or form dimers, as those of Al and Ga do strongly. Plane-wave PAW DFT, with no zero-point terms. Learned potentials proposed the structures, r²SCAN+rVV10 converged them, and any other method is a single point on those. RPBE has no dispersion term, so can put a state that dispersion binds, as it does a large adsorbed molecule, far too high. This sort of step hasn't been checked against measurements on surfaces."], "members": [{"member": "1", "note": "[surface] + Hhfac → [flat surface] + Cu(hfac) + 0.5 H₂.", "r²SCAN+rVV10": 1.35, "rev-vdW-DF2": 1.22, "RPBE": 1.02}, {"member": "2", "note": "[surface] + 2 Hhfac → [flat surface] + Cu(hfac)₂ + H₂. Its own record lists a doubt.", "r²SCAN+rVV10": -0.17, "rev-vdW-DF2": 0.22, "RPBE": 0.28}], "agreement": {"margin": 0.03, "all methods but RPBE": {"on_each_member's_sign": {"agree": 1, "disagree": 1}, "on_each_pair's_order": {"agree": 1, "disagree": 0}}, "all methods": {"on_each_member's_sign": {"agree": 1, "disagree": 1}, "on_each_pair's_order": {"agree": 1, "disagree": 0}}, "rev-vdW-DF2 against r²SCAN+rVV10": {"on_each_member's_sign": {"agree": 1, "disagree": 1}, "on_each_pair's_order": {"agree": 1, "disagree": 0}, "mean_difference": 0.13, "mean_absolute_difference_as_percent_of_the_mean_size": 34.2, "mean_absolute_difference_in_changes_between_members_as_percent_of_their_mean_size": 34.2}, "RPBE against r²SCAN+rVV10": {"on_each_member's_sign": {"agree": 1, "disagree": 1}, "on_each_pair's_order": {"agree": 1, "disagree": 0}, "mean_difference": 0.06, "mean_absolute_difference_as_percent_of_the_mean_size": 51.3, "mean_absolute_difference_in_changes_between_members_as_percent_of_their_mean_size": 51.3}}}, {"quantity": "the energy of the whole removal from the bulk crystal, in eV", "methods_and_checks": ["A model of a step in thermal atomic layer etching. Materials and reagents are varied systematically, so this pair needn't be a known or workable etch. Each value is the energy of its equation's right side less the left, so a large positive one is a very unfavourable step. What isn't in square brackets is a gas. Each gas is the one written molecule, though some would condense or form dimers, as those of Al and Ga do strongly. Plane-wave PAW DFT, with no zero-point terms. Learned potentials proposed the structures, r²SCAN+rVV10 converged them, and any other method is a single point on those. RPBE has no dispersion term, so can put a state that dispersion binds, as it does a large adsorbed molecule, far too high. This sort of step hasn't been checked against measurements on surfaces."], "members": [{"member": "1", "note": "[Cu's share of the crystal] + Hhfac → Cu(hfac) + 0.5 H₂.", "r²SCAN+rVV10": 2.32, "rev-vdW-DF2": 2.04, "RPBE": 1.74}, {"member": "2", "note": "[Cu's share of the crystal] + 2 Hhfac → Cu(hfac)₂ + H₂. Its own record lists a doubt.", "r²SCAN+rVV10": 0.8, "rev-vdW-DF2": 1.05, "RPBE": 0.99}], "agreement": {"margin": 0.03, "all methods but RPBE": {"on_each_member's_sign": {"agree": 2, "disagree": 0}, "on_each_pair's_order": {"agree": 1, "disagree": 0}}, "all methods": {"on_each_member's_sign": {"agree": 2, "disagree": 0}, "on_each_pair's_order": {"agree": 1, "disagree": 0}}, "rev-vdW-DF2 against r²SCAN+rVV10": {"on_each_member's_sign": {"agree": 2, "disagree": 0}, "on_each_pair's_order": {"agree": 1, "disagree": 0}, "mean_difference": -0.015, "mean_absolute_difference_as_percent_of_the_mean_size": 17.0, "mean_absolute_difference_in_changes_between_members_as_percent_of_their_mean_size": 34.9}, "RPBE against r²SCAN+rVV10": {"on_each_member's_sign": {"agree": 2, "disagree": 0}, "on_each_pair's_order": {"agree": 1, "disagree": 0}, "mean_difference": -0.195, "mean_absolute_difference_as_percent_of_the_mean_size": 24.7, "mean_absolute_difference_in_changes_between_members_as_percent_of_their_mean_size": 50.7}}}]}